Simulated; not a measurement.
{"material": "Fd-3m Co₃O₄(100) on Pm-3m BaZrO₃(100)", "family": "junctions of semiconductors and insulators", "design": {"substrate": "BaZrO3", "film": "Co3O4", "fit": 1}, "method": "One abrupt interface between two stoichiometric slabs in vacuum, at 0 K, with the film strained to the substrate. Indices are on the axes of each space group's standard setting. Each crystal was relaxed beforehand in r²SCAN+rVV10 in VASP. The learned potential PET-MAD ranked its faces and endings, and with D3 chose the arrangement, and but for magnetic metals and some other magnets set the film's thinning and inner displacements and each slab's far face, which DFT holds as they are. r²SCAN+rVV10 in our DFT code (PAW, 480 eV, dipole correction) relaxed up to 6 Å on each side of the interface, and the same atoms of each slab alone, for up to three pairs of endings. The values are those of the pair with the highest work of separation less the cost of its two cuts, which is the potential's less what the bare slabs gain in DFT. Band edges are those of the unstrained bulk crystals in HSE06, plus any spin–orbit shift from r²SCAN in VASP, lined up by the atoms' potentials in each slab's middle, and followed to the interface along any field there.", "check_against_measurements": {"summary": "The valence offsets were compared with published measurements on 103 pairs, whatever face was measured, and the conduction offsets on 40, many of them derived from measured gaps. They were 0.91 and 0.93 eV off (root mean square). Half of the valence offsets were within 0.38 eV, but 19 missed by over 1 eV, and the worst by 3.9 eV. Sorted afterwards, those with a face that is said to be made neutral by a partly filled plane, or with a warning of a field, did no better than predicting no change, and those with a gap of over 6 eV were about 1.2 eV off. The work and the dipole are unchecked. About a fifth of the library was added after this comparison: most of its magnets, ordered alloys and semimetals, every crystal of over 24 atoms, and those with Pr, Nd or a noble gas.", "properties": {"valence offset": {"bar": "missed, with a mean error in a change of 0.92 eV, against a bar of 0.35 and 1.76 for predicting no change", "least_change_taken_as_resolved": "0.95 eV"}, "conduction offset": {"bar": "missed, with a mean error in a change of 0.70 eV, against a bar of 0.35 and 1.42 for predicting no change", "least_change_taken_as_resolved": "0.95 eV"}}}, "known_limit": "Our DFT code often warns that a k-mesh, which is shifted off Γ, lacks the crystal's symmetry. For 107 bulk crystals with that warning, the HSE06 gaps were within 0.1 eV of VASP's. Its effect on the slabs is untested.", "warnings": ["HSE06 can miss a magnet's gap by over 1 eV. It makes those of iron(III)'s and chromium(III)'s oxides too wide, and those of manganese(II)'s compounds too narrow.", "Nothing tests how far the two crystals would react in time, or whether this interface could be grown. Other faces, endings or oxygen contents can give very different values."], "caution": "Some of these results are doubtful; see the notes after them.", "substrate": {"formula": "BaZrO3", "space_group": "Pm-3m", "lattice_lengths_A": [4.195, 4.195, 4.195], "face": "(100)", "cells_in_the_ending": 1, "outer_planes_before_relaxing": "ZrO₂, BaO at 2.1 Å", "on_the_relaxed_bare_face": "each element's outermost atom lies at a depth of 0.0 Å for O, 0.0 Å for Zr and 1.9 Å for Ba", "hse06_gap_eV": 4.68, "r2scan_rvv10_gap_without_spin_orbit_coupling_eV": 3.74, "spin_orbit_coupling_included": true, "bare_ionisation_energy_eV": 6.45, "bare_electron_affinity_eV": 1.77}, "film": {"formula": "Co3O4", "space_group": "Fd-3m", "lattice_lengths_A": [8.024, 8.024, 8.024], "face": "(100)", "cells_in_the_ending": 1, "outer_planes_before_relaxing": "CoO₂, Co at 1.1 Å, Co₂O₄ at 2.1 Å (the cut goes through a plane of Co₂O₄, and leaves it partly filled, with CoO₂)", "on_the_relaxed_bare_face": "each element's outermost atom lies at a depth of 0.0 Å for O and 0.2 Å for Co", "space_group_note": "The group is that without the spins. The cell was relaxed in a magnetic order of lower symmetry.", "note": "The lattice lengths are the unstrained crystal's, and the bare levels the strained film's.", "hse06_gap_eV": 3.2, "r2scan_rvv10_gap_without_spin_orbit_coupling_eV": 1.04, "spin_orbit_coupling_included": false, "bare_ionisation_energy_eV": 7.16, "bare_electron_affinity_eV": 3.96}, "fit": "1 cell of Co₃O₄(100) on 2 of BaZrO₃(100), with [01-1] along [011], in 35.2 Å² and 127 atoms; the film is strained by +4.6% and +4.6% in the plane and −5.0% along its normal", "values": {"valence_offset_eV": -0.45, "conduction_offset_eV": -1.93, "work_of_separation_J_per_m2": 2.19, "shortest_distance_across_A": 1.8, "interface_dipole_eV": 0.27, "alignment": "staggered (type II), with the lower conduction edge in Co₃O₄ and the higher valence edge in BaZrO₃"}, "standard_errors": {}, "definitions": {"valence_offset_eV": "The film's valence edge less the substrate's.", "conduction_offset_eV": "The film's conduction edge less the substrate's.", "work_of_separation_J_per_m2": "The energy to part the interface into two relaxed slabs, with the film still strained.", "shortest_distance_across_A": "The shortest distance between an atom of the substrate and one of the film.", "interface_dipole_eV": "How far joining raises the film's levels against the substrate's, from where a common vacuum level puts them."}, "search": ["the learned potential PET-MAD, with D3's dispersion, relaxed 32 placings of 2 pairs of endings, and has a work of separation of 2.62 J/m² for this one", "BaZrO₃ ends, before relaxing and in one cell of its face, in ZrO₂, BaO at 2.1 Å", "Co₃O₄ ends, before relaxing and in one cell of its face, in CoO₂, Co at 1.1 Å, Co₂O₄ at 2.1 Å (the cut goes through a plane of Co₂O₄, and leaves it partly filled, with CoO₂)", "the potential has no spin, and was given Ni in place of Co", "in the search, magnetic Co₃O₄ kept its bulk's structure throughout"], "other_endings": ["in the same DFT with BaZrO₃ ending in BaO, ZrO₂ at 2.1 Å, which ranks 0.20 J/m² behind: valence offset −0.29 eV, conduction offset −1.77 eV, dipole +2.10 eV and work of separation 1.99 J/m², with a bare ionisation energy of 4.78 eV for BaZrO₃ and Co–O nearest across (its joined cell's furthest atom, of O, moved 0.43 Å; less sure, for states deep in a bare slab's gap and an unsettled relaxation)"], "bonding": "shortest distance across 1.80 Å (Co–O, the film's atom first); contacts within 1.17 times their covalent radii and 0.7 Å of both atoms' shortest: Co–O 2.8 per nm² at 1.80 Å, O–Zr 5.7 per nm² at 2.15–2.17 Å", "magnetism": ["bulk Co₃O₄ is antiferromagnetic, with 2.5 µB on Co, which came lowest from 2 collinear starts in VASP's r²SCAN before it was relaxed, by 16 meV for each magnetic atom; longer and non-collinear orders weren't tried, and the real crystal's may differ", "in our DFT code's spheres, which differ from VASP's, its magnetic atoms nearest the interface have 2.3 µB on Co, against 2.3 µB on Co at the bare face; inside the slab they have 2.4 µB on Co", "Co₃O₄'s cells are counted as magnetic ones, and its slab's moments needn't cancel", "with spins started as in the bulk, the joined cell has −1.0 µB, and its parts −3.0"], "moments_of_the_structures_atoms_bohr_magnetons": [0.0, -0.0, -0.0, -0.0, -0.0, -0.0, -0.0, -0.0, -0.0, -0.0, -0.0, 0.0, 0.0, 0.0, 0.0, -0.0, 0.0, 0.0, -0.0, 0.0, 0.0, -0.0, -0.0, 0.09, 0.01, 0.0, 0.0, -0.0, -0.0, -0.0, 0.0, 0.0, -0.0, 0.0, -0.0, -0.0, -0.0, -0.0, -0.0, 0.0, -0.0, -0.0, -0.0, 0.0, 0.0, 0.0, -0.0, -0.0, -0.01, 0.01, -0.28, 0.94, -0.37, -2.36, 0.12, 0.02, -0.52, -0.01, -0.03, -0.02, 2.37, -0.05, -0.05, 0.02, 0.01, 0.04, 0.04, -2.38, 0.05, 0.05, -0.0, -0.0, -0.05, -0.05, 2.37, -0.05, -0.05, 0.0, -0.0, 0.05, 0.05, -2.37, 0.05, 0.05, -0.0, -0.0, -0.05, -0.05, 2.37, -0.05, -0.05, -0.0, -0.0, 0.05, 0.05, -2.37, 0.05, 0.05, -0.0, 0.0, -0.05, -0.05, 2.37, -0.04, -0.05, -0.01, -0.01, 0.05, 0.05, -2.39, 0.05, 0.04, 0.01, -0.01, -0.04, -0.05, 2.33, -0.03, -0.05, 0.02, -0.0, 0.04, 0.03, -2.26, 0.11, 1.52, -0.06], "structure": {"cell_A": [[4.195, 4.195, 0.0], [-4.195, 4.195, 0.0], [0.0, 0.0, 56.0]], "symbols": "Ba O Zr O O Ba O Zr O O Ba O Zr O O Ba O Zr O O Ba O Zr O O Ba O Zr O O Ba O Zr O O Ba O Zr O O Ba O Zr O O Ba O Zr O O O Co O Co O O Co Co O O Co O O Co Co O O Co O O Co Co O O Co O O Co Co O O Co O O Co Co O O Co O O Co Co O O Co O O Co Co O O Co O O Co Co O O Co O O Co Co O O Co O O Co Co O O Co O Co O", "substrate_atoms": 50, "positions_from_the_learned_potential_A": [[-4.19, 4.2, 7.15], [2.09, 2.09, 7.0], [-2.1, 6.29, 9.04], [-0.0, 2.09, 9.07], [-2.1, 4.19, 9.07], [0.0, 8.39, 11.22], [-2.1, 6.29, 11.2], [2.1, 2.1, 13.29], [0.0, 2.1, 13.29], [-2.1, 4.19, 13.29], [0.0, 0.0, 15.38], [2.1, 2.1, 15.38], [2.1, 2.1, 17.48], [0.0, 2.1, 17.48], [-2.1, 4.19, 17.48], [0.0, 0.0, 19.58], [2.1, 2.1, 19.58], [2.09, 2.1, 21.69], [-0.0, 2.02, 21.53], [-2.02, 4.2, 21.62], [0.0, 0.03, 23.82], [1.87, 2.13, 23.74], [-2.01, 6.28, 25.81], [0.0, 2.1, 26.12], [-2.09, 4.19, 25.57], [0.01, 4.2, 7.15], [2.09, 6.29, 7.0], [-2.1, 2.1, 9.04], [-0.0, 6.29, 9.07], [2.1, 4.19, 9.07], [0.0, 4.19, 11.22], [2.1, 6.29, 11.2], [2.1, 6.29, 13.29], [0.0, 6.29, 13.29], [2.1, 4.19, 13.29], [0.0, 4.19, 15.38], [2.1, 6.29, 15.38], [2.1, 6.29, 17.48], [0.0, 6.29, 17.48], [2.1, 4.19, 17.48], [0.0, 4.19, 19.58], [2.1, 6.29, 19.58], [-2.08, 2.1, 21.72], [0.0, 6.36, 21.74], [2.02, 4.2, 21.6], [0.02, 4.17, 23.83], [-1.89, 2.08, 23.78], [2.03, 6.3, 25.91], [0.02, 6.3, 25.61], [2.11, 4.21, 25.65], [-2.18, 4.35, 49.0], [2.12, 2.14, 48.9], [2.23, 4.13, 48.8], [-1.02, 3.19, 47.95], [4.11, 4.13, 47.09], [2.23, 2.25, 47.09], [2.12, 4.24, 46.99], [0.02, 6.34, 46.99], [0.13, 4.35, 46.89], [2.01, 6.23, 46.89], [1.07, 1.09, 46.04], [0.13, 6.23, 45.19], [2.01, 4.35, 45.19], [-2.07, 2.14, 45.09], [0.02, 4.24, 45.09], [-0.08, 2.25, 44.99], [-1.96, 4.13, 44.99], [3.17, 3.19, 44.13], [-0.08, 4.13, 43.28], [-1.96, 2.25, 43.28], [-2.07, 4.24, 43.18], [0.02, 2.14, 43.18], [0.13, 0.15, 43.08], [2.01, 2.03, 43.08], [1.07, 5.29, 42.23], [0.13, 2.03, 41.37], [-2.18, 4.35, 41.37], [2.12, 2.14, 41.28], [0.02, 0.04, 41.28], [-0.08, 6.44, 41.18], [2.23, 4.13, 41.18], [-1.02, 3.19, 40.32], [4.11, 4.13, 39.47], [2.23, 2.25, 39.47], [2.12, 4.24, 39.37], [0.02, 6.34, 39.37], [0.13, 4.35, 39.27], [2.01, 6.23, 39.27], [1.07, 1.09, 38.42], [0.13, 6.23, 37.56], [2.01, 4.35, 37.56], [-2.07, 2.14, 37.47], [0.02, 4.24, 37.47], [-0.08, 2.25, 37.37], [-1.96, 4.13, 37.37], [3.17, 3.19, 36.51], [-0.08, 4.13, 35.66], [-1.96, 2.25, 35.66], [-2.07, 4.24, 35.56], [0.02, 2.14, 35.56], [0.13, 0.15, 35.46], [2.01, 2.03, 35.46], [1.07, 5.29, 34.61], [0.13, 2.03, 33.75], [-2.18, 4.35, 33.75], [2.12, 2.14, 33.66], [0.02, 0.04, 33.66], [-0.08, 6.44, 33.56], [2.23, 4.13, 33.56], [-1.02, 3.19, 32.7], [4.11, 4.13, 31.85], [2.23, 2.25, 31.85], [2.12, 4.24, 31.75], [0.02, 6.34, 31.75], [0.13, 4.35, 31.65], [2.01, 6.23, 31.65], [1.07, 1.09, 30.8], [0.13, 6.23, 29.94], [2.01, 4.35, 29.94], [-2.07, 2.14, 29.84], [0.02, 4.24, 29.84], [-0.08, 2.25, 29.75], [-1.96, 4.13, 29.75], [3.17, 3.19, 28.89], [-1.96, 2.25, 28.04], [0.02, 2.14, 27.94], [2.01, 2.03, 27.84]], "relaxed_positions_A": [[-4.19, 4.2, 7.15], [2.09, 2.09, 7.0], [-2.1, 6.29, 9.04], [-0.0, 2.09, 9.07], [-2.1, 4.19, 9.07], [0.0, 8.39, 11.22], [-2.1, 6.29, 11.2], [2.1, 2.1, 13.29], [0.0, 2.1, 13.29], [-2.1, 4.19, 13.29], [0.0, 0.0, 15.38], [2.1, 2.1, 15.38], [2.1, 2.1, 17.48], [0.0, 2.1, 17.48], [-2.1, 4.19, 17.48], [0.0, 0.0, 19.58], [2.1, 2.1, 19.58], [2.09, 2.09, 21.66], [-0.0, 2.06, 21.6], [-2.06, 4.19, 21.66], [-0.0, 0.01, 23.78], [1.91, 2.11, 23.76], [-2.01, 6.26, 25.79], [0.0, 2.1, 26.11], [-2.1, 4.19, 25.63], [0.01, 4.2, 7.15], [2.09, 6.29, 7.0], [-2.1, 2.1, 9.04], [-0.0, 6.29, 9.07], [2.1, 4.19, 9.07], [0.0, 4.19, 11.22], [2.1, 6.29, 11.2], [2.1, 6.29, 13.29], [0.0, 6.29, 13.29], [2.1, 4.19, 13.29], [0.0, 4.19, 15.38], [2.1, 6.29, 15.38], [2.1, 6.29, 17.48], [0.0, 6.29, 17.48], [2.1, 4.19, 17.48], [0.0, 4.19, 19.58], [2.1, 6.29, 19.58], [-2.09, 2.09, 21.67], [-0.0, 6.32, 21.76], [2.06, 4.19, 21.65], [0.01, 4.16, 23.78], [-1.93, 2.09, 23.78], [2.01, 6.27, 25.83], [-0.0, 6.29, 25.7], [2.11, 4.2, 25.67], [-2.15, 4.39, 49.0], [2.15, 2.18, 48.9], [2.26, 4.17, 48.81], [-1.0, 3.23, 47.95], [4.14, 4.17, 47.1], [2.26, 2.29, 47.1], [2.15, 4.28, 47.0], [0.05, 6.38, 47.0], [0.16, 4.39, 46.9], [2.04, 6.27, 46.9], [1.1, 1.13, 46.05], [0.16, 6.27, 45.19], [2.04, 4.39, 45.19], [-2.05, 2.18, 45.09], [0.05, 4.28, 45.09], [-0.06, 2.29, 45.0], [-1.94, 4.17, 45.0], [3.2, 3.23, 44.14], [-0.06, 4.17, 43.29], [-1.94, 2.29, 43.29], [-2.05, 4.28, 43.19], [0.05, 2.18, 43.19], [0.16, 0.19, 43.09], [2.04, 2.07, 43.09], [1.1, 5.33, 42.24], [0.16, 2.07, 41.38], [-2.15, 4.39, 41.38], [2.15, 2.18, 41.28], [0.05, 0.08, 41.28], [-0.06, 6.48, 41.18], [2.26, 4.17, 41.18], [-1.0, 3.23, 40.33], [4.14, 4.17, 39.48], [2.26, 2.29, 39.48], [2.15, 4.28, 39.38], [0.05, 6.38, 39.38], [0.16, 4.39, 39.28], [2.04, 6.27, 39.28], [1.1, 1.13, 38.42], [0.16, 6.27, 37.57], [2.04, 4.39, 37.57], [-2.05, 2.18, 37.47], [0.05, 4.28, 37.47], [-0.06, 2.29, 37.37], [-1.94, 4.17, 37.37], [3.2, 3.23, 36.52], [-0.06, 4.17, 35.66], [-1.94, 2.29, 35.66], [-2.05, 4.28, 35.57], [0.05, 2.18, 35.57], [0.16, 0.19, 35.47], [2.04, 2.07, 35.47], [1.1, 5.33, 34.61], [0.16, 2.07, 33.76], [-2.15, 4.39, 33.76], [2.15, 2.18, 33.66], [0.05, 0.08, 33.66], [-0.06, 6.48, 33.56], [2.26, 4.17, 33.56], [-1.01, 3.21, 32.66], [4.1, 4.13, 31.74], [2.3, 2.33, 31.75], [2.14, 4.27, 31.71], [0.05, 6.36, 31.72], [0.2, 4.41, 31.74], [1.98, 6.2, 31.69], [1.13, 1.07, 30.69], [0.19, 6.2, 29.82], [1.97, 4.42, 29.84], [-2.05, 2.17, 29.79], [-0.0, 4.25, 29.88], [-0.1, 2.32, 29.79], [-1.84, 4.05, 29.95], [2.96, 2.99, 29.06], [-1.79, 2.16, 27.96], [-0.0, 2.15, 27.91], [1.81, 2.17, 27.91]], "largest_force_eV_per_A": 0.356}, "notes_on_the_results": {"warnings": ["Alone, the slab of Co₃O₄ has states deep in its gap, as a face that isn't fully reconstructed does. Its bare levels, the dipole and the work may therefore be far from a real surface's, and so may the line-up where the crystals hardly bond.", "Relaxation hadn't settled in the joined cell (0.36 eV/Å)."]}, "run_times": ["structure search with the learned potential PET-MAD and D3 (127 atoms): 323 s on 16 vCPUs (AMD EPYC).", "r²SCAN+rVV10 potentials and edges of a bulk crystal in our DFT code, 2 runs (5 to 14 atoms): 5 to 15 s each on 16 vCPUs (AMD EPYC).", "HSE06 band edges of a bulk crystal in our DFT code, 2 runs (5 to 14 atoms): 5 to 31 s each on 16 vCPUs (AMD EPYC).", "r²SCAN+rVV10 relaxation of a slab in our DFT code, 10 runs (50 to 127 atoms): 33 to 7,347 s each on 16 vCPUs (AMD EPYC, Intel Xeon).", "r²SCAN+rVV10 single point of a slab in our DFT code, 5 runs (50 to 127 atoms): 29 to 3,209 s each on 16 vCPUs (AMD EPYC, Intel Xeon)."]}